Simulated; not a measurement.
{"formula": "Cu2CrSe4", "space_group": "I-42m", "property": "Pockels effect", "method": {"name": "r²SCAN perturbation theory for χ⁽²⁾, the Raman tensors and the Born charges, and r²SCAN+rVV10 finite displacements for the vibrations at Γ, in a clamped cell at 0 K and at low optical frequency", "program": "The DFT code, with our own scripts for combining those by Veithen, Gonze and Ghosez's formula", "known_error": "The error of these figures isn't known, since our tests against measurement counted no such run."}, "notes": ["Copper's filled 3d levels lie too high in r²SCAN, which often makes the gap far too narrow, so the electrons' response may be several times too large.", "The remaining notes are on the crystal's structure and ground state.", "r²SCAN+rVV10 puts Cu's and Ag's filled d levels too high, so such a compound's gap is typically 0.6 to 1.1 eV too narrow, and can close."], "caution": "Some of these results are doubtful; see the notes after them.", "values": {"largest_r_pm_per_V": null, "largest_n3r_pm_per_V": null, "largest_n3r_over_the_permittivity_along_the_field_pm_per_V": null}, "structure": {"cell": {"a": 5.379, "c": 10.548}, "sites": [["Cu", "4c", 0, 0.5, 0], ["Cr", "2a", 0, 0, 0], ["Se", "8i", 0.2344, 0.2344, 0.132]], "relaxed_in": "r²SCAN+rVV10", "starting_structure": "a guess, made by putting other elements into another crystal's structure, and relaxing or resizing it with learned potentials"}, "ground_state": {"method": "r²SCAN+rVV10", "program": "dft", "energy_above_hull_meV_per_atom": 144, "magnetic_order": "none"}, "notes_on_the_results": {"notes": ["This run failed a check, so its figures are only in these notes, as calculated, and aren't given as values. In r²SCAN+rVV10 the gap is only 0.22 eV, under our limit of 0.3 eV, below which a response of third order may be far off. In r²SCAN+rVV10 the least direct gap is only 0.48 eV, under our limit of 0.7 eV, below which a response of third order depends strongly on the gap, and may not be converged.", "The electrons' response keeps r²SCAN's own gap, which is about 0.4 eV on its k-mesh, though a mesh can miss the band edges. The cell is clamped, as above its acoustic resonances, so the part that a piezoelectric strain adds is left out.", "r in pm/V, with its electrons' and its ions' parts in brackets, and x, y and z along a, b and c: r₄₁ = −7.02 (−7.86, +0.85), r₆₃ = −5.63 (−6.16, +0.54), and symmetry gives the rest.", "The largest coefficient for any polarisation of the light and direction of the field is 7.66 pm/V, for light polarised at θ = 51° from z and φ = 45° from x, and a field at θ = 64° from z and φ = 45° from x. The clamped permittivity along that field is 12.2.", "Of that coefficient, taken as positive, the electrons give +8.55 pm/V and the ions −0.89. The ions' largest parts come from the vibrations at 156 cm⁻¹ (−0.55 pm/V, with its kinetic energy 60% on Se and 37% on Cu), 113 cm⁻¹ (−0.17 pm/V, with 83% on Se and 15% on Cr) and 191 cm⁻¹ (−0.15 pm/V, with 50% on Cu and 40% on Se).", "The electrons' refractive index n at low frequency is 3.451 for light polarised across c and 3.055 along it. A field E changes the refractive index n by −n³rE/2.", "The product n³r reaches 275 pm/V, for about the same light and field as r.", "The ratio of n³r to the clamped permittivity along the field reaches 24.7 pm/V, for light polarised at θ = 68° from z and φ = 45° from x, and a field at θ = 30° from z and φ = 45° from x. There n is 3.389, the clamped permittivity is 10.4, and r is 6.61 pm/V, of which the electrons give +7.30 pm/V and the ions −0.69. The ions' largest parts come from the vibrations at 113 cm⁻¹ (−0.48 pm/V, with its kinetic energy 83% on Se and 15% on Cr) and 156 cm⁻¹ (−0.21 pm/V, with 60% on Se and 37% on Cu)."]}, "run_times": {"this_property": ["r²SCAN DFPT Raman tensors and χ⁽²⁾ with their ground state (7 atoms, 5×5×5 k-mesh, 9×9×9 k-mesh for the density and further k-points of its own for the field's response): 1.9 min on 16 vCPUs (AMD EPYC).", "r²SCAN+rVV10 finite-difference Γ-point phonons with their ground state (7 atoms, 245 k-points): 87 s on 16 vCPUs (Intel Xeon).", "r²SCAN DFPT permittivity and Born charges with their ground state (7 atoms, 245 k-points, further k-points of its own for the field's response): 36 s on 16 vCPUs (AMD EPYC).", "Together these used 64 vCPU-minutes."]}}